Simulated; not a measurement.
{"formula": "Ba3P3N7", "space_group": "P2/c", "property": "lattice thermal conductivity", "of": {"temperature_K": 300}, "method": {"name": "the phonons' Boltzmann equation with three-phonon, four-phonon and isotope scattering, and wave-like tunnelling between branches, on forces from r²SCAN", "program": "The DFT code, phono3py 4.13 and FourPhonon 1.3, with our own scripts for the force constants", "known_error": "In our test of r²SCAN near 300 K on 44 crystals that are bonded in three dimensions, it lay typically 13% above single crystals' measured values and 50% above polycrystals', and one in ten was off by a factor of 2."}, "notes": ["The crystal is taken as perfectly ordered, and any mixing of its elements on one kind of site, as in a solid solution, would usually lower the conductivity, and greatly if their masses differ widely.", "The conductivity is a mean over directions, for the perfect lattice as it is at 0 K, whether or not that survives to this temperature.", "The force constants were fitted to the forces in 70 randomly displaced supercells, with Born charges found by perturbation theory with r²SCAN.", "The strongest bonds set the cubic forces' share, which says little of a loosely held atom.", "The carriers' medians are weighted by the heat that each mode carries, and that of the free path needn't be the product of the other two. These medians follow whichever modes still carry the heat, so more scattering can raise them.", "The carriers' speed along a direction is only its part that way, and the figures that name no direction are of the mean.", "Branches are counted from the lowest at each wavevector.", "The phonons' mesh has 245 wavevectors, and a listed mode's share of the heat is that of all its equivalent wavevectors together. The modes nearest Γ also stand for the longer waves that the mesh misses, so their shares, and those of the lowest frequencies, depend on the mesh.", "Tunnelling between branches is in the conductivity, and is left out of the shares of the heat and of the medians.", "An element's sites are numbered in the order in which the structure lists them.", "Wavevectors q are in the reciprocal axes of the conventional cell.", "The remaining notes are on the crystal's structure and ground state.", "The gap in r²SCAN is typically 20 to 30% too narrow, by our tests."], "values": {"conductivity_W_per_m_K": 6.3, "conductivity_by_axis_W_per_m_K": {"a": 6.8, "b": 3.5, "c": 8.9}, "principal_conductivities_W_per_m_K": [3.5, 6.3, 9.0], "isotopically_pure_conductivity_W_per_m_K": 6.3, "conductivity_in_100_nm_grains_W_per_m_K": 3.4, "conductivity_by_axis_within_one_100_nm_grain_W_per_m_K": {"a": 3.5, "b": 1.8, "c": 5.2}, "frequency_below_which_heat_is_carried_in_100_nm_grains_cm-1": {"50%": 60, "90%": 517}, "percent_of_heat_by_the_lowest_three_branches_in_100_nm_grains": 59, "lattice_thermal_diffusivity_mm2_per_s": 3.4, "isochoric_heat_capacity_MJ_per_m3_K": 1.83, "heat_carriers": {"median_free_path_nm": 100, "median_speed_km_per_s": 2.9, "median_lifetime_ps": 29, "percent_of_heat_capacity_that_carries_half_the_heat": 0.58}, "heat_carriers_along_the_best_direction": {"median_speed_km_per_s": 2.4, "median_lifetime_ps": 28, "percent_of_heat_capacity_that_carries_half_the_heat": 0.47}, "heat_carriers_along_the_worst_direction": {"median_speed_km_per_s": 1.9, "median_lifetime_ps": 32, "percent_of_heat_capacity_that_carries_half_the_heat": 0.2}, "frequency_below_which_heat_is_carried_cm-1": {"50%": 50, "90%": 336}, "percent_of_heat_by_frequency_cm-1": {"0 to 100": 83, "100 to 200": 5, "200 to 300": 2, "300 to 400": 2, "400 to 500": 3, "500 to 600": 4, "over 600": 2}, "percent_of_heat_by_branch": {"1": 27, "2": 25, "3": 26, "4": 1, "5": 1, "6": 1, "7 to 78": 20}, "modes_that_carry_the_most_heat": [{"branch": 3, "at": "q = (0, 0, 1/7)", "equivalent_wavevectors": 2, "frequency_cm-1": 40, "speed_km_per_s": 5.6, "lifetime_ps": 87, "percent_of_heat": 6.3}, {"branch": 3, "at": "q = (1/7, 0, 0)", "equivalent_wavevectors": 2, "frequency_cm-1": 43, "speed_km_per_s": 6.0, "lifetime_ps": 45, "percent_of_heat": 3.8}, {"branch": 3, "at": "q = (1/7, 1/5, 0)", "equivalent_wavevectors": 4, "frequency_cm-1": 55, "speed_km_per_s": 4.6, "lifetime_ps": 30, "percent_of_heat": 3.0}, {"branch": 2, "at": "q = (0, 0, 1/7)", "equivalent_wavevectors": 2, "frequency_cm-1": 25, "speed_km_per_s": 3.7, "lifetime_ps": 87, "percent_of_heat": 2.7}, {"branch": 3, "at": "q = (1/7, 0, −1/7)", "equivalent_wavevectors": 2, "frequency_cm-1": 55, "speed_km_per_s": 5.8, "lifetime_ps": 32, "percent_of_heat": 2.6}, {"branch": 3, "at": "q = (0, 1/5, 1/7)", "equivalent_wavevectors": 4, "frequency_cm-1": 52, "speed_km_per_s": 4.3, "lifetime_ps": 28, "percent_of_heat": 2.5}, {"branch": 2, "at": "q = (0, 1/5, 1/7)", "equivalent_wavevectors": 4, "frequency_cm-1": 37, "speed_km_per_s": 3.2, "lifetime_ps": 49, "percent_of_heat": 2.4}, {"branch": 3, "at": "q = (0, 1/5, 0)", "equivalent_wavevectors": 2, "frequency_cm-1": 44, "speed_km_per_s": 4.8, "lifetime_ps": 32, "percent_of_heat": 2.4}], "heat_capacity_weighted_anharmonic_linewidth_percent_of_frequency": 1.1, "cubic_forces_at_classical_thermal_displacements_percent_of_harmonic": 13, "four_phonon_percent_of_heat_carrying_phonons_scattering": 4, "tunnelling_percent_of_conductivity": 3}, "structure": {"cell": {"a": 7.162, "b": 7.83, "c": 7.214, "beta": 104.29}, "sites": [["Ba", "2e", 0, 0.0386, 0.25], ["Ba", "4g", 0.2387, 0.394, 0.9589], ["P", "2f", 0.5, 0.1202, 0.25], ["P", "4g", 0.3332, 0.2017, 0.577], ["N", "2f", 0.5, 0.7082, 0.25], ["N", "4g", 0.1244, 0.2772, 0.5696], ["N", "4g", 0.3342, 0.0075, 0.1059], ["N", "4g", 0.3899, 0.2509, 0.3693]], "relaxed_in": "r²SCAN", "starting_structure": "a guess, made by putting other elements into another crystal's structure, and relaxing or resizing it with learned potentials"}, "ground_state": {"method": "r²SCAN", "program": "dft", "energy_above_hull_meV_per_atom": 0, "magnetic_order": "none"}, "notes_on_the_results": {"notes": ["The direction of the lowest principal value lies along b.", "The conductivity would be 4% higher without four-phonon scattering, and unchanged in the relaxation-time approximation.", "Our own correction for the longest sound waves, which phono3py's mesh samples poorly, gives 18% of the conductivity.", "The grains' walls are taken to scatter every phonon. The conductivity in grains includes 0.21 W/(m K) of tunnelling, which was calculated again with the walls' scattering added to the modes' widths. The values by axis within one grain include tunnelling.", "Tunnelling isn't calculated again for the mean values without four-phonon scattering and with one isotope of each element, but is held at 0.21 W/(m K).", "By the fitted force constants, the lowest optical mode at Γ is 73 cm⁻¹, with 100% of its kinetic energy on Ba (68% on Ba1 and 32% on Ba2); and the lowest mode of the waves that double the cell, at q = (0, 1/2, 0), is 30 cm⁻¹, with 64% of its kinetic energy on Ba (35% on Ba1 and 29% on Ba2), 18% on N and 17% on P (12% on P2). Under 40 cm⁻¹ the fit can be off by tens of cm⁻¹, and can hide a weak instability. A mode can be low because its atoms are heavy, so these shares needn't show which atom is held most loosely.", "A separate calculation of its harmonic spectrum, by frozen waves, found no imaginary mode at its own wavevectors."]}, "run_times": {"this_property": ["Drawing of randomly displaced supercells: 3 s on 4 vCPUs (AMD EPYC).", "r²SCAN single point, 74 runs: from 7 s (104 atoms, 2 k-points) to 25 s (130 atoms, 4 k-points) on 16 vCPUs (AMD EPYC), summing to 18 min.", "r²SCAN DFPT permittivity and Born charges with their ground state (26 atoms, 30 k-points, further k-points of its own for the field's response): 15 s on 16 vCPUs (AMD EPYC).", "phono3py and FourPhonon, phonon Boltzmann transport with three-phonon scattering and randomly sampled four-phonon processes, after a fit of force constants to given forces (26 atoms, 245 three-phonon q-points): 11 min on 16 vCPUs (AMD EPYC).", "Together these used 7.8 vCPU-hours."]}}